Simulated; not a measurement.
{"property": "how strain changes a hop's barrier", "host": "fcc Ir", "formula": "Ir", "defect": "an interstitial O", "symbol": "O_i", "method": "Plane-wave PAW DFT, in a supercell of 108 sites with 4×4×4 k-points, Methfessel–Paxton smearing of 0.2 eV and the defect's own symmetry, at 0 K and without vibrations, dispersion or spin–orbit coupling. The starts are the lowest form and the highest saddle of the lowest path for long-range travel that a search with elastic bands had found in r²SCAN, without strain and with an older build. PBEsol relaxed the atoms to 0.005 eV/Å without strain, and to 0.01 at each strain of the series. The saddle, to twice those forces, came from a minimum-mode search on 2×2×2 k-points that tested its curvature and order once but not its ends, and was mostly followed by relaxations across that mode and our own Newton steps along it. r²SCAN and RPBE each moved the atoms again, without strain. Each method has its own lattice and elastic constants, and its cutoff's middle is 510 eV in PBEsol, 570 eV in r²SCAN and 510 eV in RPBE. Each relaxed cell was searched for lower electronic states of that symmetry. A strained one starts from the unstrained structure and magnetic order, so another form may come lower under strain. Dipoles come from the stress less the perfect supercell's, averaged over the defect's own symmetry.", "no_result": "In this supercell PBEsol's search didn't end on that hop's saddle, above its lowest form.", "run_times": ["PBEsol relaxation and search for lower states of the perfect supercell, in the DFT code (108 atoms): 86 s on 32 vCPUs (AMD EPYC).", "PBEsol relaxation and search for lower states, in the DFT code (109 atoms): 298 s on 32 vCPUs (AMD EPYC).", "PBEsol relaxations and searches for lower states under strain of the perfect supercell, in the DFT code, 5 runs (108 atoms): 189 to 650 s each on 32 vCPUs (AMD EPYC).", "PBEsol relaxations and searches for lower states under strain, in the DFT code, 3 runs (109 atoms): 602 to 1,364 s each on 32 vCPUs (AMD EPYC).", "PBEsol saddle search, in the DFT code (109 atoms): 550 s on 32 vCPUs (AMD EPYC).", "PBEsol saddle search and search for lower states, in the DFT code (109 atoms): 6,399 s on 32 vCPUs (AMD EPYC).", "PBEsol saddle searches and searches for lower states under strain, in the DFT code, in which at least one calculation stopped for want of memory, 2 runs (109 atoms): 7,862 to 8,201 s each on 32 vCPUs (AMD EPYC).", "PBEsol saddle searches and searches for lower states under strain, in the DFT code, 3 runs (109 atoms): 5,797 to 21,253 s each on 32 vCPUs (AMD EPYC, Intel Xeon).", "r²SCAN relaxation and search for lower states of the perfect supercell, in the DFT code (108 atoms): 136 s on 32 vCPUs (AMD EPYC).", "r²SCAN relaxation and search for lower states, in the DFT code (109 atoms): 656 s on 32 vCPUs (AMD EPYC).", "r²SCAN saddle search and search for lower states, in the DFT code, in which at least one calculation stopped for want of memory (109 atoms): 6,248 s on 32 vCPUs (AMD EPYC).", "r²SCAN saddle search and search for lower states, in the DFT code (109 atoms): 6,014 s on 32 vCPUs (Intel Xeon).", "RPBE relaxation and search for lower states of the perfect supercell, in the DFT code (108 atoms): 94 s on 32 vCPUs (AMD EPYC).", "RPBE relaxation and search for lower states, in the DFT code (109 atoms): 478 s on 32 vCPUs (AMD EPYC).", "RPBE saddle search and search for lower states, in the DFT code (109 atoms): 9,596 s on 32 vCPUs (AMD EPYC)."]}